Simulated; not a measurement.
{"property": "energy of slip along a plane", "host": "Pd", "host_structure": "fcc", "slip": "slip by 1/2[1 -1 0] on (1 1 1)", "series": ["The slip by 1/2[1 -1 0] on (1 1 1) in fcc crystals", "Slip in fcc Pd"], "definition": "It's the generalised stacking-fault energy: the excess over the perfect crystal, for each unit of area, as the crystal above a plane slips on that below. Its highest value is the unstable fault energy, and isn't a dislocation's Peierls barrier. On the straight path the atoms and the cell relax only along the normal. Its second half mirrors its first. On the free path they also relax sideways, at right angles to the vector. No atom relaxes along the vector, and the plane keeps its smallest cell, so a lower route may exist.", "method": "r²SCAN, with plane waves and PAW, in a leaning periodic cell of 10 atoms with no vacuum, and one slip plane in its 23 Å. The learned potential PET-MAD mapped 121 shifts, up to 1.0 Å to either side of the straight path. Its lowest route gave the free path's starts. The plane waves faded out smoothly about a cutoff of 390 eV, with Gaussian smearing of 0.2 eV, and energies are taken to zero width. It was relaxed on 17×17×2 k-points, and its energy is on 31×31×4. r²SCAN gives the perfect crystal a moment of up to 0.39 μB an atom, though it isn't a magnet, so every run was without spin. PBEsol, RPBE and LDA repeated the highest points as single points on r²SCAN's structures, at 360, 360 and 360 eV. The structures were scaled by 0.992 for PBEsol, 1.018 for RPBE and 0.982 for LDA, which brings the pure host to that functional's own volume. There is no spin–orbit coupling, and no vibration or temperature. Neighbours are listed out to 3.37 Å, or to 1.22 times the nearest one's distance if that is more.", "known_errors": "The energy of slip hasn't been checked against measurements. Cells half as long again moved six curves' tops by 0.3% on average. A search on a wider grid, with about four times the points, found no lower unbroken path for any of 20 curves drawn at random.", "geometry_r2SCAN": {"vector_in_the_printed_cells_ang": [1.382, -2.394, 0.0], "its_length_ang": 2.765, "gap_between_the_atomic_planes_ang": 2.257}, "straight_path": {"highest_energy_mJ_per_m2": {"r2SCAN": 467, "PBEsol": 570, "RPBE": 431, "LDA": 603}, "agreement": "The methods agree on the sign. They span 172, or 33% of their mean size.", "its_share_of_the_vector": 0.5, "steepest_slope_r2SCAN_GPa": 5.98, "curve_r2SCAN": {"share_of_the_vector": [0.1, 0.2, 0.3, 0.4, 0.5], "energy_mJ_per_m2": [73.2, 226, 362, 442, 467], "restoring_stress_GPa": [4.9, 5.98, 4.22, 2.01, 0.0], "expansion_along_the_normal_ang": [0.02, 0.09, 0.15, 0.19, 0.2], "shortest_distance_across_the_plane_ang": ["Pd–Pd 2.66", "Pd–Pd 2.61", "Pd–Pd 2.59", "Pd–Pd 2.58", "Pd–Pd 2.58"]}, "at_the_highest_point_r2SCAN": {"on_the_coarser_mesh_mJ_per_m2": 457, "nearest_inequivalent_atoms": [{"element": "Pd", "height_ang": -3.49, "neighbours_ang": "9 Pd at 2.765, 3 Pd at 2.770", "bader_charge_e": 0.0}, {"element": "Pd", "height_ang": -1.23, "neighbours_ang": "1 Pd at 2.577, 6 Pd at 2.765, 3 Pd at 2.770, 2 Pd at 3.235", "bader_charge_e": 0.0}], "cell_ang": [[2.765, 0.0, 0.0], [1.382, 2.394, 0.0], [-0.691, -0.399, 22.776]], "atoms_ang": ["Pd 1.382 0.798 1.106", "Pd 2.765 1.596 3.362", "Pd 0.000 0.000 5.619", "Pd 1.382 0.798 7.877", "Pd 2.765 1.596 10.140", "Pd 2.073 1.197 12.591", "Pd 3.456 1.995 14.854", "Pd 0.691 0.399 17.112", "Pd 2.073 1.197 19.369", "Pd 3.456 1.995 21.625"]}}, "free_path": {"highest_energy_mJ_per_m2": {"r2SCAN": 228, "PBEsol": 253, "RPBE": 195, "LDA": 270}, "agreement": "The methods agree on the sign. They span 75, or 32% of their mean size.", "its_share_of_the_vector": 0.3, "curve_r2SCAN": {"share_of_the_vector": [0.1, 0.2, 0.3, 0.4, 0.5, 0.6, 0.7, 0.8, 0.9], "energy_mJ_per_m2": [67.9, 180, 228, 195, 161, 195, 228, 180, 67.9], "restoring_stress_GPa": [4.16, 3.22, -0.1, -2.12, 0.0, 2.12, 0.11, -3.22, -4.16], "expansion_along_the_normal_ang": [0.02, 0.06, 0.07, 0.05, 0.04, 0.05, 0.07, 0.06, 0.02], "move_to_the_side_ang": [-0.09, -0.29, -0.52, -0.71, -0.79, -0.71, -0.52, -0.29, -0.09], "shortest_distance_across_the_plane_ang": ["Pd–Pd 2.68", "Pd–Pd 2.68", "Pd–Pd 2.70", "Pd–Pd 2.71", "Pd–Pd 2.78", "Pd–Pd 2.71", "Pd–Pd 2.70", "Pd–Pd 2.68", "Pd–Pd 2.68"]}, "at_the_highest_point_r2SCAN": {"on_the_coarser_mesh_mJ_per_m2": 219, "nearest_inequivalent_atoms": [{"element": "Pd", "height_ang": -3.43, "neighbours_ang": "10 Pd at 2.764, 2 Pd at 2.777", "bader_charge_e": 0.0}, {"element": "Pd", "height_ang": -1.16, "neighbours_ang": "1 Pd at 2.704, 1 Pd at 2.709, 7 Pd at 2.765, 2 Pd at 2.777, 1 Pd at 3.220", "bader_charge_e": 0.0}, {"element": "Pd", "height_ang": 3.43, "neighbours_ang": "10 Pd at 2.764, 2 Pd at 2.776", "bader_charge_e": 0.0}], "cell_ang": [[2.765, 0.0, 0.0], [1.382, 2.394, 0.0], [-1.414, -0.178, 22.647]], "atoms_ang": ["Pd 1.429 0.825 1.086", "Pd 2.812 1.624 3.342", "Pd 0.047 0.027 5.599", "Pd 1.428 0.825 7.855", "Pd 2.796 1.614 10.121", "Pd 1.409 1.452 12.442", "Pd 2.778 2.242 14.707", "Pd 0.015 0.647 16.963", "Pd 1.397 1.445 19.220", "Pd 2.780 2.243 21.476"]}}, "perfect_crystal_r2SCAN": {"space_group": "Fm-3m (225)", "unstrained_cell_to_which_the_indices_refer": {"a_ang": 3.91, "b_ang": 3.91, "c_ang": 3.91, "alpha": 90.0, "beta": 90.0, "gamma": 90.0}, "bulk_modulus_at_fixed_shape_and_sites_GPa": 184, "atoms": [{"element": "Pd", "neighbours_ang": "12 Pd at 2.765", "bader_charge_e": 0.0}]}, "run_times": ["r²SCAN relaxation of the perfect crystal, in the DFT code (1 atoms): 13 s on 8 vCPUs (AMD EPYC).", "a search of paths of slip on the learned potential PET-MAD (6 atoms): 19 s on 16 vCPUs (AMD EPYC).", "r²SCAN single points of the perfect crystal, in the DFT code (10 atoms): 340 s on 8 vCPUs (Intel Xeon).", "r²SCAN relaxations and single points along a slip, in the DFT code, 3 runs (10 atoms): 359 to 2,335 s each on 16 vCPUs (AMD EPYC, Intel Xeon, Intel Xeon 6975P-C).", "PBEsol search for the perfect crystal's volume, in the DFT code (1 atoms): 3 s on 8 vCPUs (AMD EPYC).", "PBEsol single points on r²SCAN's structures, in the DFT code (10 atoms): 153 s on 16 vCPUs (Intel Xeon).", "RPBE search for the perfect crystal's volume, in the DFT code (1 atoms): 6 s on 8 vCPUs (AMD EPYC).", "RPBE single points on r²SCAN's structures, in the DFT code (10 atoms): 108 s on 16 vCPUs (Intel Xeon).", "LDA search for the perfect crystal's volume, in the DFT code (1 atoms): 5 s on 8 vCPUs (AMD EPYC).", "LDA single points on r²SCAN's structures, in the DFT code (10 atoms): 108 s on 16 vCPUs (Intel Xeon)."]}